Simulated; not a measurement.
{"series": "Adsorption of ethyl compounds, EtX, on diamond(100)-(2×1), with one H on each dimer atom", "what_changes": "the head group X", "about": "These values are gathered from the members' own records, and the series may have further members that aren't given here. A pair of members is compared in the methods that have both. The methods disagree on it if two put it in opposite orders, each by more than any stated margin, and it's otherwise too close to tell if one is within that margin. Signs are counted likewise. A percentage is null where the mean size is within the margin. Agreement between methods doesn't show that they're right.", "quantities": [{"quantity": "adsorption energy, in eV", "methods_and_checks": ["Plane-wave PAW DFT, with one adsorbate in a periodic slab's cell. A learned potential proposed the poses, r²SCAN+rVV10 relaxed the best, and the other functionals took its lowest structure, which they relaxed again on metals and left as it was elsewhere, so another form may be lower in them. Each value is for the lowest structure found in which the adsorbate stays whole, counted from the clean slab and the free adsorbate, and is negative for binding. A member that reacted in every start, or in effect in its lowest structure, is missing. Reactions weren't searched for and no barrier was calculated, so a member with no remark on a lower product may be only metastable too. Members can also differ in their cell, as each one's coverage shows, and unlike surfaces in their slab's thickness and in how fully they're ended."], "members": [{"member": "EtOH", "note": "1.0 per nm²; no bond to the surface; its class is unchecked against measurements", "r²SCAN+rVV10": -0.28, "rev-vdW-DF2": -0.24, "RPBE-D3": -0.27, "HSE06-D3": -0.26, "ωB97M-V": -0.32}, {"member": "EtSH", "note": "1.0 per nm²; no bond to the surface; its class is unchecked against measurements", "r²SCAN+rVV10": -0.33, "rev-vdW-DF2": -0.29, "RPBE-D3": -0.32, "HSE06-D3": -0.34, "ωB97M-V": -0.39}, {"member": "EtCOOH", "note": "1.0 per nm²; no bond to the surface; its class is unchecked against measurements", "r²SCAN+rVV10": -0.38, "rev-vdW-DF2": -0.31, "RPBE-D3": -0.34, "HSE06-D3": -0.35, "ωB97M-V": -0.44}, {"member": "EtI", "note": "1.0 per nm²; no bond to the surface; its class is unchecked against measurements", "r²SCAN+rVV10": -0.37, "rev-vdW-DF2": -0.31, "RPBE-D3": -0.36, "HSE06-D3": -0.41, "ωB97M-V": -0.44}], "agreement": {"margin": 0.05, "all methods": {"on_each_member's_sign": {"agree": 4, "disagree": 0}, "on_each_pair's_order": {"agree": 2, "disagree": 0, "too_close_to_tell": 4}}, "rev-vdW-DF2 against r²SCAN+rVV10": {"on_each_member's_sign": {"agree": 4, "disagree": 0}, "on_each_pair's_order": {"agree": 2, "disagree": 0, "too_close_to_tell": 4}, "mean_difference": 0.0525, "mean_absolute_difference_as_percent_of_the_mean_size": 15.4, "mean_absolute_difference_in_changes_between_members_as_percent_of_their_mean_size": 32.4}, "RPBE-D3 against r²SCAN+rVV10": {"on_each_member's_sign": {"agree": 4, "disagree": 0}, "on_each_pair's_order": {"agree": 2, "disagree": 0, "too_close_to_tell": 4}, "mean_difference": 0.0175, "mean_absolute_difference_as_percent_of_the_mean_size": 5.1, "mean_absolute_difference_in_changes_between_members_as_percent_of_their_mean_size": 26.5}, "HSE06-D3 against r²SCAN+rVV10": {"on_each_member's_sign": {"agree": 4, "disagree": 0}, "on_each_pair's_order": {"agree": 2, "disagree": 0, "too_close_to_tell": 4}, "mean_difference": 0.0, "mean_absolute_difference_as_percent_of_the_mean_size": 7.4, "mean_absolute_difference_in_changes_between_members_as_percent_of_their_mean_size": 70.6}, "ωB97M-V against r²SCAN+rVV10": {"on_each_member's_sign": {"agree": 4, "disagree": 0}, "on_each_pair's_order": {"agree": 2, "disagree": 0, "too_close_to_tell": 4}, "mean_difference": -0.0575, "mean_absolute_difference_as_percent_of_the_mean_size": 16.9, "mean_absolute_difference_in_changes_between_members_as_percent_of_their_mean_size": 26.5}}}]}